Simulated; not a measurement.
{"formula": "LuY3S4", "space_group": "C2/m", "property": "orbital make-up of the electronic states", "method": {"name": "r²SCAN, with Löwdin's projections of the states", "program": "our DFT code", "known_error": "In our tests on 61 crystals, our DFT code and VASP agreed within 0.05 eV on a centre and 1 point on a share nine times in ten, but another choice of orbitals often changes a share by 10 to 60% of itself, and typically moves a centre by 0.1 eV, or by 0.3 for an early metal's d and 0.7 for a metal's p."}, "notes": ["Our DFT code projects the states on free atoms' orbitals, made orthogonal by Löwdin's method, and our own script averages over energy, so counts and shares are approximate.", "A shell's centre is the mean energy of the middle 80% of its filled states, over all its element's atoms, and its marks are the means around their 10% and 90% points. Its count includes its share of the bonds, so a formally empty shell has one too.", "Energies are from the Fermi level, and states are counted down to −12 eV, or −17 for Lu 5d, Y 4d and S 3p. A shell may have gaps between its marks, so its centre is a mean and needn't be a level. Weight in a distant band can pull a mark far out, and the centre too.", "Densities of states are of both spins, and are converged to about 5%, except beside narrow peaks and in dips. Those at the Fermi level are averaged over about 0.1 eV, so beside a steep edge they take in its tail.", "The rest of the states lies in shells that aren't named, such as most elements' outer s, or in no orbital, as between the atoms. Most metals' empty p shells aren't projected on, so their neighbours' counts and shares take in part of that weight.", "The d shells of Lu and Y are wide enough to take in part of the neighbours' states, so their weight in the filled states and at the Fermi level can be too high.", "r²SCAN puts Lu's filled 4f levels too high, so their centre is too shallow.", "These states are calculated without spin–orbit coupling, which would split Lu 4f."], "structure": {"cell": {"a": 12.872, "b": 3.875, "c": 6.722, "beta": 100}, "sites": [["Lu", "2a", 0, 0, 0], ["Y", "2d", 0, 0.5, 0.5], ["Y", "4i", 0.2472, 0, 0.7459], ["S", "4i", 0.1232, 0, 0.367], ["S", "4i", 0.3783, 0, 0.1189]], "relaxed_in": "r²SCAN", "starting_structure": "a guess, made by putting other elements into another crystal's structure, and relaxing or resizing it with learned potentials"}, "values": {"filled_shells": {"Lu 5d": {"electrons_per_atom": 2.2, "centre_eV": null, "lower_mark_eV": null, "upper_mark_eV": -0.4}, "Lu 4f": {"electrons_per_atom": 14.0, "centre_eV": -6.3, "lower_mark_eV": -6.4, "upper_mark_eV": -6.1}, "Y 4d": {"electrons_per_atom": 2.2, "centre_eV": null, "lower_mark_eV": null, "upper_mark_eV": -0.3}, "S 3p": {"electrons_per_atom": 4.6, "centre_eV": -5.71, "lower_mark_eV": -6.9, "upper_mark_eV": -4.7}}, "states_at_the_fermi_level_per_eV_per_atom": 0.44, "mean_states_per_eV_per_atom_in_ranges_from_the_fermi_level": {"−1.5 to 0 eV": 0.28, "−0.3 to 0 eV": 0.42, "0 to 0.3 eV": 0.45, "0 to 1.5 eV": 0.56}, "shares_at_the_fermi_level_percent": {"Y 4d": 65, "Lu 5d": 17, "S 3p": 9, "the rest": 9}, "states_at_the_fermi_level_per_eV_per_atom_of_its_element": {"Lu 5d": 0.58, "Lu 4f": 0.003, "Y 4d": 0.76, "S 3p": 0.076}}, "ground_state": {"method": "r²SCAN", "program": "our DFT code", "energy_above_hull_meV_per_atom": 2, "magnetic_order": "none"}, "notes_on_the_results": {"notes": ["Part of Lu 5d lies far down, among the s bands, which pull its lower mark down to −13.6 eV, and can pull its centre too, which comes out at −5.10 eV, so neither is given as a value.", "Part of Y 4d lies far down, among the s bands, which pull its lower mark down to −11.7 eV, and can pull its centre too, which comes out at −4.13 eV, so neither is given as a value.", "Within 1.5 eV of the Fermi level the density of states, per eV and atom and averaged over about 0.1 eV, is highest (0.77) at the upper end of that range. Within 1.5 eV of the Fermi level it is lowest (0.15) at the lower end of that range."]}, "run_times": {"this_property": ["Our DFT code, r²SCAN single point with density of states (8 atoms, 600 k-points, 3,240-point k-mesh for the density of states): 56 s on 16 vCPUs (Intel Xeon)."]}}